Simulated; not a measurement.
{"formula": "MgZn(SO4)2", "space_group": "P2_1/c", "property": "elastic stiffness", "method": {"name": "r²SCAN, from the stresses under strains of about 1% with the atoms relaxed, at 0 K", "program": "dft", "known_error": "In our tests of r²SCAN on semiconductors and insulators without moments, the bulk modulus was typically 6% from the measured one (167 crystals), and the shear modulus 4%, mostly too high (57)."}, "notes": ["The constants are the independent ones, in Voigt's notation, with x along a and y in the plane of a and b.", "The first three moduli are a polycrystal's, as Hill's means of Reuss's and Voigt's bounds, and they give the sound speeds and the Debye temperature. The hydrostatic bulk modulus is a single crystal's, in the limit of zero pressure. The minimum conductivity is Cahill's estimate of what vibrations alone would carry in the same solid fully disordered, at high temperature, and isn't the crystal's.", "An elastically stable crystal can still have unstable vibrations.", "The remaining notes are on the crystal's structure and ground state.", "The gap in r²SCAN is typically 20 to 30% too narrow, by our tests."], "values": {"bulk_modulus_GPa": 76.2, "shear_modulus_GPa": 43.8, "young_modulus_GPa": 110, "poisson_ratio": 0.26, "elastically_stable": true, "elastic_constants_GPa": {"C11": 128, "C12": 68.4, "C13": 34.8, "C22": 183, "C23": 50.8, "C33": 111, "C44": 48.9, "C55": 36.1, "C66": 50.9, "C15": -12.3, "C25": -1.8, "C35": -11.4, "C46": 1.8}, "density_g_per_cm3": 3.41, "hydrostatic_bulk_modulus_GPa": 71.3, "bulk_modulus_bounds_GPa": [71.3, 81.1], "shear_modulus_bounds_GPa": [42.5, 45.0], "universal_anisotropy_index": 0.43, "bulk_over_shear_modulus": 1.74, "young_moduli_along_x_y_z_GPa": [97.3, 135, 92.0], "linear_compressibilities_along_x_y_z_per_TPa": [5.48, 1.5, 7.04], "longitudinal_sound_speed_km_per_s": 6.28, "transverse_sound_speed_km_per_s": 3.58, "mean_sound_speed_km_per_s": 3.98, "debye_temperature_K": 526, "minimum_lattice_thermal_conductivity_W_per_m_K": 1.5}, "structure": {"cell": {"a": 4.77, "b": 8.606, "c": 8.081, "beta": 124.26}, "sites": [["Mg", "2a", 0, 0, 0], ["Zn", "2d", 0.5, 0, 0.5], ["S", "4e", 0.2817, 0.1784, 0.7535], ["O", "4e", -0.0063, 0.1248, 0.7611], ["O", "4e", 0.2334, 0.1218, 0.5674], ["O", "4e", 0.2898, 0.1473, 0.2461], ["O", "4e", 0.399, 0.6276, 0.5671]], "relaxed_in": "r²SCAN", "starting_structure": "a guess, made by putting other elements into another crystal's structure, and relaxing or resizing it with learned potentials"}, "ground_state": {"method": "r²SCAN", "program": "dft", "energy_above_hull_meV_per_atom": 2, "magnetic_order": "none"}, "run_times": {"this_property": ["r²SCAN relaxation in a fixed cell for the elastic constants, 9 runs (24 atoms, 72 k-points): from 18 s to 31 s (both of those: 6 steps) on 16 vCPUs (AMD EPYC), summing to 3.5 min."]}}